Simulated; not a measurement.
{"formula": "Mn8Sn2B3", "space_group": "Pmmn", "property": "Bader charges", "method": {"name": "r²SCAN, with Bader's analysis of the density", "program": "our DFT code", "known_error": "In our tests on over 100 crystals, our DFT code's and VASP's mean charges of an element differed by 0.01 e in the median, and by about 0.3 e at most, in perchlorates, where our DFT code's match a calculation with all the electrons."}, "notes": ["Sites are numbered by element in the order of the structure's list, and are given only where an element's atoms differ by 0.05 e or more.", "A Bader charge is not an oxidation state: in a salt it's usually smaller, and in an alloy it also counts how the atoms share the space.", "Our own script averages the atoms' charges, and gives any maximum of the density on a bond between two like atoms of a non-metal or metalloid to those atoms.", "Electrons between the atoms, as in an electride, count as an atom's unless the density has a maximum there.", "The values leave out spin–orbit coupling.", "The remaining notes are on the crystal's structure and ground state.", "r²SCAN can give a metal moments that are too large, or that the real one lacks, and can choose the wrong order.", "r²SCAN's large moments on Mn made several metals' volumes over 5% too large in our tests."], "values": {"mean_charges_e": {"Mn": 0.48, "Sn": -0.55, "B": -0.91}, "charges_of_unlike_sites_e": {"Mn1": 0.4, "Mn2": 0.46, "Mn3": 0.54, "Mn4": 0.56, "Mn5": 0.39, "B1": -1.11, "B2": -0.81}, "mean_basin_volumes_Å3": {"Mn": 11.8, "Sn": 22.4, "B": 9.4}}, "structure": {"origin_choice": 2, "cell": {"a": 3.06, "b": 15.692, "c": 6.969}, "sites": [["Mn", "2a", 0.25, 0.25, 0.1124], ["Mn", "2b", 0.25, 0.75, 0.2943], ["Mn", "4e", 0.25, 0.0351, 0.2444], ["Mn", "4e", 0.25, 0.1061, 0.6303], ["Mn", "4e", 0.25, 0.6661, 0.64], ["Sn", "4e", 0.25, 0.6163, 0.0358], ["B", "2a", 0.25, 0.25, 0.4858], ["B", "4e", 0.25, 0.5298, 0.5284]], "relaxed_in": "r²SCAN", "starting_structure": "a guess, made by putting other elements into a known structure and scaling its cell"}, "ground_state": {"method": "r²SCAN", "program": "our DFT code", "energy_above_hull_meV_per_atom": 78, "magnetic_order": "antiferromagnetic"}, "run_times": {"this_property": ["Our DFT code, r²SCAN single point with Bader charges (52 atoms, 144 k-points, spin-polarised): 4.2 min on 16 vCPUs (AMD EPYC)."]}}